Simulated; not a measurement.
{"formula": "Ba2Pd2Cu15", "space_group": "R-3m", "property": "Bader charges", "method": {"name": "r²SCAN, with Bader's analysis of the density", "program": "our DFT code", "known_error": "In our tests on over 100 crystals, our DFT code's and VASP's mean charges of an element differed by 0.01 e in the median, and by about 0.3 e at most, in perchlorates, where our DFT code's match a calculation with all the electrons."}, "notes": ["Sites are numbered by element in the order of the structure's list, and are given only where an element's atoms differ by 0.05 e or more.", "A Bader charge is not an oxidation state: in a salt it's usually smaller, and in an alloy it also counts how the atoms share the space.", "Our own script averages the atoms' charges, and gives any maximum of the density on a bond between two like atoms of a non-metal or metalloid to those atoms.", "Electrons between the atoms, as in an electride, count as an atom's unless the density has a maximum there."], "values": {"mean_charges_e": {"Ba": 1.17, "Pd": -0.37, "Cu": -0.11}, "charges_of_unlike_sites_e": {"Cu1": -0.06, "Cu2": -0.09, "Cu3": -0.15}, "mean_basin_volumes_Å3": {"Ba": 22.7, "Pd": 16.4, "Cu": 13.8}}, "structure": {"cell": {"a": 8.847, "c": 12.594}, "sites": [["Ba", "6c", 0, 0, 0.3437], ["Pd", "6c", 0, 0, 0.1034], ["Cu", "9d", 0.5, 0, 0.5], ["Cu", "18f", 0.2822, 0, 0], ["Cu", "18h", 0.1709, 0.8291, 0.4916]], "relaxed_in": "r²SCAN", "starting_structure": "a guess, made by putting other elements into a known structure and scaling its cell"}, "ground_state": {"method": "r²SCAN", "program": "our DFT code", "energy_above_hull_meV_per_atom": 100, "magnetic_order": "none"}, "run_times": {"this_property": ["Our DFT code, r²SCAN single point with Bader charges (19 atoms, 400 k-points): 43 s on 16 vCPUs (Intel Xeon)."]}}